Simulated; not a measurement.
{"property": "wetting of a surface by a metal: the energies of its first pseudomorphic layers", "metal": "W", "substrate": "Rh(111)", "series": ["Whole layers on Rh(111), by the metal", "Whole layers of W, by the substrate"], "slab": "The slab was cut from the bulk crystal, and its lowest 2 atoms are held. Its cell has 8 atoms.", "method": "Plane-wave PAW DFT, with a dipole correction, a 18×18 k-mesh and 0.15 eV of Gaussian smearing, from which the energies are extrapolated to none. r²SCAN+rVV10 (cutoff 450 eV) chose the structures. PBEsol (420 eV), rev-vdW-DF2 (420 eV) and RPBE (420 eV) relaxed those again wherever they give a value, with no wider search. Each of these has its own lattice constant. In the DFT code each final energy had a search for lower electronic states with collinear spins, which doesn't try every magnetic order. There is no spin–orbit, zero-point or thermal term, and no vibrations were calculated. The free atom is in each method's lowest state, which needn't be the real atom's.", "search": "Each layer has one atom in the face's smallest cell. It was relaxed from each deep hollow of the best stack so far. Each method then relaxed the best again from a shifted start with no symmetry, while the other places may be saddles. The buried layer began as the first, with its atom and the substrate's top one swapped. The face's smallest cell allows nothing with a longer period, such as a slightly denser or looser layer, a dislocation, a ripple, or an alloy or antiferromagnetic order within a layer, any of which could lie lower. The clean face is unreconstructed too, which favours wetting where the real one reconstructs.", "definitions": "A layer's energy is the best stack's with it less the best without it, for each atom, over the unstrained bulk metal. If the first is negative, a whole layer is lower than large islands on this bare surface, so the metal wets it in equilibrium. If it's positive, this pseudomorphic layer alone doesn't wet.", "known_errors": "This method missed our own mark against measurements. In r²SCAN+rVV10 the first layer's sign gave the observed growth in 29 of 35 pairs, and wrongly said 'wets' in 1 and 'does not wet' in 5, while guessing that metals alone are wetted gets 29. Most of the latter misses are cobalt's. Real growth needn't be in equilibrium, and no nitride or carbide was among those pairs. On twelve of their own faces, metals' layers, which should be zero, were within 0.04 eV of it (about 1% of their cohesive energies). The smallest cell can hold a layer that isn't stable. Growing a stack layer by layer can miss a lower one. ", "doubts": ["Some of these results are doubtful; see the notes after them."], "layers'_energies_over_the_bulk_metal_eV": {"layer 1": {"r²SCAN+rVV10": 0.41, "PBEsol": 0.34, "rev-vdW-DF2": 0.33, "RPBE": 0.39}, "layer 2": {"r²SCAN+rVV10": 0.48, "PBEsol": 0.41, "rev-vdW-DF2": 0.38, "RPBE": 0.38}, "layer 3": {"r²SCAN+rVV10": 0.58, "PBEsol": 0.54, "rev-vdW-DF2": 0.5, "RPBE": 0.48}}, "agreement_on_the_sign": {"layer 1": "all 4 methods agree", "layer 2": "all 4 methods agree", "layer 3": "all 4 methods agree"}, "first_layer's_change_of_the_surface_energy_J_per_m2": {"r²SCAN+rVV10": 1.07, "PBEsol": 0.88, "rev-vdW-DF2": 0.85, "RPBE": 0.98}, "first_layer's_binding_against_free_atoms_eV": {"r²SCAN+rVV10": 7.94, "PBEsol": 8.8, "rev-vdW-DF2": 8.4, "RPBE": 7.26}, "first_layer_buried_under_the_substrate's_top_layer_over_lying_on_it_eV": {"r²SCAN+rVV10": -0.95, "PBEsol": -0.91, "rev-vdW-DF2": -0.92, "RPBE": -0.97}, "free_atom's_unpaired_electrons": {"r²SCAN+rVV10": 6.0, "PBEsol": 6.0, "rev-vdW-DF2": 6.0, "RPBE": 6.0}, "bulk_metal_cohesive_energy_eV": {"r²SCAN+rVV10": 8.35, "PBEsol": 9.14, "rev-vdW-DF2": 8.73, "RPBE": 7.65}, "in_r²SCAN+rVV10": {"surface_cell_ang": [[2.679, 0.0], [1.339, 2.32]], "bulk_metal": "bcc, with a = 3.162 Å", "principal_strains_of_the_layers_percent": {"against its own bcc (110)": [3.8, -15.3], "against fcc (111) at the same volume per atom": [-4.9, -4.9]}, "clean_slab": {"work_function_eV": 5.24}, "with 1 layer": {"neighbours_beneath_from_the_first_layer_up": ["3 Rh at 2.64 Å, and straight above Rh at a depth of 4.41 Å"], "top_layer's_other_places_over_this_one_eV": {"3 Rh at 2.65 Å, and straight above Rh at a depth of 6.62 Å": 0.05}, "bader_charges_from_the_first_layer_up_e": [0.29], "Hirshfeld_moments_from_the_first_layer_up_muB": [0.0], "top_layer's_d_band_centre_within_-10_to_8_eV_of_the_Fermi_level_eV": 0.07, "work_function_eV": 5.72, "atoms_ang": ["Rh 1.339 0.773 2.000", "Rh 2.679 1.547 4.187", "Rh 0.000 0.000 6.352", "Rh 1.339 0.773 8.552", "Rh 2.678 1.547 10.741", "Rh 0.000 0.000 12.921", "Rh 1.339 0.773 15.101", "Rh 2.678 1.547 17.364", "W 5.357 3.093 19.510"]}, "with 2 layers": {"neighbours_beneath_from_the_first_layer_up": ["1 Rh at 2.66 Å and 2 Rh at 2.67 Å, and straight above Rh at a depth of 4.41 Å", "1 W at 2.82 Å and 2 W at 2.94 Å, and straight above Rh at a depth of 4.62 Å"], "top_layer's_other_places_over_this_one_eV": {"1 W at 2.78 Å, 1 W at 2.88 Å and 1 W at 3.07 Å": 0.05}, "bader_charges_from_the_first_layer_up_e": [0.36, -0.06], "Hirshfeld_moments_from_the_first_layer_up_muB": [0.0, 0.0], "top_layer's_d_band_centre_within_-10_to_8_eV_of_the_Fermi_level_eV": 0.14, "work_function_eV": 5.58, "atoms_ang": ["Rh 1.339 0.773 2.000", "Rh 2.679 1.547 4.187", "Rh 0.000 0.000 6.354", "Rh 1.339 0.772 8.551", "Rh 2.679 1.546 10.740", "Rh 0.001 -0.001 12.920", "Rh 1.340 0.772 15.107", "Rh 2.682 1.546 17.351", "W 5.364 3.094 19.522", "W 6.572 3.792 21.975"]}, "with 3 layers": {"neighbours_beneath_from_the_first_layer_up": ["1 Rh at 2.66 Å and 2 Rh at 2.67 Å, and straight above Rh at a depth of 4.42 Å", "1 W at 2.82 Å, 1 W at 2.87 Å and 1 W at 3.13 Å", "1 W at 2.70 Å, 1 W at 2.88 Å and 1 W at 3.14 Å"], "bader_charges_from_the_first_layer_up_e": [0.31, 0.06, -0.06], "Hirshfeld_moments_from_the_first_layer_up_muB": [0.0, 0.0, 0.0], "top_layer's_d_band_centre_within_-10_to_8_eV_of_the_Fermi_level_eV": 0.17, "work_function_eV": 5.69, "atoms_ang": ["Rh 1.339 0.773 2.000", "Rh 2.679 1.547 4.187", "Rh -0.001 0.000 6.354", "Rh 1.338 0.773 8.551", "Rh 2.676 1.547 10.740", "Rh -0.003 0.000 12.920", "Rh 1.335 0.772 15.106", "Rh 2.678 1.557 17.356", "W 5.362 3.118 19.529", "W 6.650 3.529 22.008", "W 9.032 4.684 24.427"]}, "with the buried layer": {"top_atoms_ang": ["Rh 0.000 0.000 12.908", "Rh 1.339 0.773 15.181", "W 2.679 1.546 17.386", "Rh 5.357 3.093 19.504"]}}, "notes_on_the_results": {"doubts": ["The clean slab is magnetic in r²SCAN+rVV10, which may be an artefact, and the energies there include whatever of that magnetism the metal quenches."]}, "run_times": ["r²SCAN+rVV10 relaxation of a bulk metal in the DFT code, 2 runs (1 atoms): 9 s each on 8 vCPUs (AMD EPYC).", "r²SCAN+rVV10 relaxation of a clean slab (8 atoms): 145 s on 16 vCPUs (AMD EPYC).", "r²SCAN+rVV10 relaxation of whole layers, with the search for lower states, in the DFT code, 8 runs (9 to 11 atoms): 268 to 872 s each on 8 vCPUs (AMD EPYC).", "r²SCAN+rVV10 relaxation of whole layers from a shifted start, with no symmetry, in the DFT code, 4 runs (9 to 11 atoms): 139 to 398 s each on 8 vCPUs (AMD EPYC).", "PBEsol relaxation of a bulk metal in the DFT code, 2 runs (1 atoms): 8 s each on 8 vCPUs (AMD EPYC).", "PBEsol relaxation of a clean slab (8 atoms): 5 s on 16 vCPUs (AMD EPYC).", "PBEsol relaxation of whole layers, with the search for lower states, in the DFT code, 4 runs (9 to 11 atoms): 90 to 196 s each on 8 vCPUs (AMD EPYC).", "PBEsol relaxation of whole layers from a shifted start, with no symmetry, in the DFT code, 4 runs (9 to 11 atoms): 39 to 106 s each on 8 vCPUs (AMD EPYC).", "rev-vdW-DF2 relaxation of a bulk metal in the DFT code, 2 runs (1 atoms): 8 to 12 s each on 8 vCPUs (AMD EPYC).", "rev-vdW-DF2 relaxation of a clean slab (8 atoms): 6 s on 16 vCPUs (AMD EPYC).", "rev-vdW-DF2 relaxation of whole layers, with the search for lower states, in the DFT code, 4 runs (9 to 11 atoms): 102 to 217 s each on 8 vCPUs (AMD EPYC).", "rev-vdW-DF2 relaxation of whole layers from a shifted start, with no symmetry, in the DFT code, 4 runs (9 to 11 atoms): 37 to 86 s each on 8 vCPUs (AMD EPYC).", "RPBE relaxation of a bulk metal in the DFT code, 2 runs (1 atoms): 7 to 8 s each on 8 vCPUs (AMD EPYC).", "RPBE relaxation of a clean slab (8 atoms): 5 s on 16 vCPUs (AMD EPYC).", "RPBE relaxation of whole layers, with the search for lower states, in the DFT code, 4 runs (9 to 11 atoms): 123 to 218 s each on 8 vCPUs (AMD EPYC).", "RPBE relaxation of whole layers from a shifted start, with no symmetry, in the DFT code, 4 runs (9 to 11 atoms): 34 to 80 s each on 8 vCPUs (AMD EPYC).", "r²SCAN+rVV10 single point of a clean slab, with the search for lower states, in the DFT code (8 atoms): 157 s on 16 vCPUs (AMD EPYC).", "r²SCAN+rVV10 states of a free atom in the DFT code (1 atoms): 31 s on 8 vCPUs (AMD EPYC).", "PBEsol single point of a clean slab, with the search for lower states, in the DFT code (8 atoms): 37 s on 16 vCPUs (AMD EPYC).", "PBEsol states of a free atom in the DFT code (1 atoms): 13 s on 8 vCPUs (AMD EPYC).", "rev-vdW-DF2 single point of a clean slab, with the search for lower states, in the DFT code (8 atoms): 48 s on 16 vCPUs (AMD EPYC).", "rev-vdW-DF2 states of a free atom in the DFT code (1 atoms): 30 s on 8 vCPUs (AMD EPYC).", "RPBE single point of a clean slab, with the search for lower states, in the DFT code (8 atoms): 50 s on 16 vCPUs (AMD EPYC).", "RPBE states of a free atom in the DFT code (1 atoms): 13 s on 8 vCPUs (AMD EPYC)."]}